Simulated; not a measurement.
{"series": "Wet etching by peracetic acid with HF, as an oxidant, with 3 further water molecules: Ge–H, with H or GeH₃ on the centre", "what_changes": "the number of GeH₃ groups on the centre", "about": "These values are gathered from the members' own records, and the series may have further members that aren't given here. A pair of members is compared in the methods that have both. The methods disagree on it if two put it in opposite orders, each by more than any stated margin, and it's otherwise too close to tell if one is within that margin. Signs are counted likewise. A percentage is null where the mean size is within the margin. Agreement between methods doesn't show that they're right.", "quantities": [{"quantity": "the free-energy barrier at 25 °C, in kJ/mol, as the largest rise from the separate reactants, their complex or an intermediate", "methods_and_checks": ["Each cluster is a free molecule, whose name gives the bond that breaks after a dash, or as atoms 1 and 2 of its SMILES, and one step's rate isn't a film's etch rate. The functionals' values are def2-TZVPD single points by PySCF 2.15.1, in SMD water unless another continuum is named, on B3LYP-D4's structures, which a learned potential proposed, and with B3LYP-D4's vibrations. Any CCSD(T) is Psi4 1.11's DLPNO, with MP2's correction to the basis limit and ωB97M-V's solvation. The separate reactants are the cluster alone, and the etchant with its waters, each at 1 mol/L but for water, which is pure. Every method's barrier is along the path whose top is the lowest found by ωB97M-V, though it may start from a minimum beside that path, and every method's highest free energy is on that same path, which needn't be the lowest by the other methods. These calculations missed their check against measurements. ωB97M-V's barriers are 13 kJ/mol (17%) off on average for molecules in water, and order 49 of 53 clearly different pairs rightly, but its differences are about as far off as the measured ones are large. Against films' etch rates it's 27 kJ/mol (30%) off for Si, Ge and their compounds, and 44 (54%) too low for metals' oxides. It orders only 24 of 35 clear pairs of films rightly, and wrongly makes nitride faster than silica in dilute HF, and Ge slower than Si in H₂O₂.", "In our oxidations by peroxides, ωB97M-V is on average 14 kJ/mol (about 12% of the barrier) above CCSD(T) at 100 highest saddles whose O–O is over 1.7 Å, by up to 49, but on average level with it at 292 shorter ones. So a barrier with a long O–O is probably too high, and its choice between two mechanisms with unlike O–O lengths is unreliable.", "The products' complex is the lowest oxidised form that was found, which may lie further steps beyond the last saddle.", "The etchant's parts start together, and the cost of bringing them together from a dilute bath is left out."], "members": [{"member": "GeH₃–H", "note": "Oxidation in one step. Its zero leaves out the coming together of C₂H₄O₃ and HF from a dilute bath, whose free energy is +7 kJ/mol by ωB97M-V at 1 mol/L, from three waters round each. Its record lists a doubt.", "ωB97M-V": 136.3, "PBE0-D3(BJ)": 104.4, "r²SCAN-D4": 70.3, "LC-ωPBE-D3(BJ)": 156.0, "ωB97M-V in C-PCM": 147.2}, {"member": "GeH₂(GeH₃)–H", "note": "Oxidation in one step. Its zero leaves out the coming together of C₂H₄O₃ and HF from a dilute bath, whose free energy is +7 kJ/mol by ωB97M-V at 1 mol/L, from three waters round each. Its record lists a doubt.", "ωB97M-V": 131.2, "PBE0-D3(BJ)": 100.4, "r²SCAN-D4": 69.5, "LC-ωPBE-D3(BJ)": 147.9, "ωB97M-V in C-PCM": 143.5}, {"member": "GeH(GeH₃)₂–H", "note": "Oxidation in one step. Its zero leaves out the coming together of C₂H₄O₃ and HF from a dilute bath, whose free energy is +7 kJ/mol by ωB97M-V at 1 mol/L, from three waters round each. Its record lists a doubt.", "ωB97M-V": 123.4, "PBE0-D3(BJ)": 91.7, "r²SCAN-D4": 62.9, "LC-ωPBE-D3(BJ)": 139.0, "ωB97M-V in C-PCM": 145.6}, {"member": "Ge(GeH₃)₃–H", "note": "Oxidation in one step. Its zero leaves out the coming together of C₂H₄O₃ and HF from a dilute bath, whose free energy is +7 kJ/mol by ωB97M-V at 1 mol/L, from three waters round each. Its record lists a doubt.", "ωB97M-V": 117.0, "PBE0-D3(BJ)": 86.9, "r²SCAN-D4": 58.6, "LC-ωPBE-D3(BJ)": 131.6, "ωB97M-V in C-PCM": 136.6}], "agreement": {"margin": 4.0, "all methods": {"on_each_member's_sign": {"agree": 4, "disagree": 0}, "on_each_pair's_order": {"agree": 3, "disagree": 0, "too_close_to_tell": 3}}, "PBE0-D3(BJ) against ωB97M-V": {"on_each_member's_sign": {"agree": 4, "disagree": 0}, "on_each_pair's_order": {"agree": 5, "disagree": 0, "too_close_to_tell": 1}, "mean_difference": -31.1, "mean_absolute_difference_as_percent_of_the_mean_size": 24.5, "mean_absolute_difference_in_changes_between_members_as_percent_of_their_mean_size": 9.6}, "r²SCAN-D4 against ωB97M-V": {"on_each_member's_sign": {"agree": 4, "disagree": 0}, "on_each_pair's_order": {"agree": 5, "disagree": 0, "too_close_to_tell": 1}, "mean_difference": -61.7, "mean_absolute_difference_as_percent_of_the_mean_size": 48.6, "mean_absolute_difference_in_changes_between_members_as_percent_of_their_mean_size": 36.5}, "LC-ωPBE-D3(BJ) against ωB97M-V": {"on_each_member's_sign": {"agree": 4, "disagree": 0}, "on_each_pair's_order": {"agree": 6, "disagree": 0}, "mean_difference": 16.6, "mean_absolute_difference_as_percent_of_the_mean_size": 13.1, "mean_absolute_difference_in_changes_between_members_as_percent_of_their_mean_size": 25.0}, "ωB97M-V in C-PCM against ωB97M-V": {"on_each_member's_sign": {"agree": 4, "disagree": 0}, "on_each_pair's_order": {"agree": 3, "disagree": 0, "too_close_to_tell": 3}, "mean_difference": 16.2, "mean_absolute_difference_as_percent_of_the_mean_size": 12.8, "mean_absolute_difference_in_changes_between_members_as_percent_of_their_mean_size": 62.7}}}, {"quantity": "the path's highest free energy above the separate reactants at 25 °C, in kJ/mol", "methods_and_checks": ["Each cluster is a free molecule, whose name gives the bond that breaks after a dash, or as atoms 1 and 2 of its SMILES, and one step's rate isn't a film's etch rate. The functionals' values are def2-TZVPD single points by PySCF 2.15.1, in SMD water unless another continuum is named, on B3LYP-D4's structures, which a learned potential proposed, and with B3LYP-D4's vibrations. Any CCSD(T) is Psi4 1.11's DLPNO, with MP2's correction to the basis limit and ωB97M-V's solvation. The separate reactants are the cluster alone, and the etchant with its waters, each at 1 mol/L but for water, which is pure. Every method's barrier is along the path whose top is the lowest found by ωB97M-V, though it may start from a minimum beside that path, and every method's highest free energy is on that same path, which needn't be the lowest by the other methods. These calculations missed their check against measurements. ωB97M-V's barriers are 13 kJ/mol (17%) off on average for molecules in water, and order 49 of 53 clearly different pairs rightly, but its differences are about as far off as the measured ones are large. Against films' etch rates it's 27 kJ/mol (30%) off for Si, Ge and their compounds, and 44 (54%) too low for metals' oxides. It orders only 24 of 35 clear pairs of films rightly, and wrongly makes nitride faster than silica in dilute HF, and Ge slower than Si in H₂O₂.", "In our oxidations by peroxides, ωB97M-V is on average 14 kJ/mol (about 12% of the barrier) above CCSD(T) at 100 highest saddles whose O–O is over 1.7 Å, by up to 49, but on average level with it at 292 shorter ones. So a barrier with a long O–O is probably too high, and its choice between two mechanisms with unlike O–O lengths is unreliable.", "The products' complex is the lowest oxidised form that was found, which may lie further steps beyond the last saddle.", "The etchant's parts start together, and the cost of bringing them together from a dilute bath is left out."], "members": [{"member": "GeH₃–H", "ωB97M-V": 136.3, "PBE0-D3(BJ)": 104.4, "r²SCAN-D4": 70.3, "LC-ωPBE-D3(BJ)": 156.0, "ωB97M-V in C-PCM": 147.2}, {"member": "GeH₂(GeH₃)–H", "ωB97M-V": 131.2, "PBE0-D3(BJ)": 100.4, "r²SCAN-D4": 69.5, "LC-ωPBE-D3(BJ)": 147.9, "ωB97M-V in C-PCM": 143.5}, {"member": "GeH(GeH₃)₂–H", "ωB97M-V": 123.4, "PBE0-D3(BJ)": 91.7, "r²SCAN-D4": 62.9, "LC-ωPBE-D3(BJ)": 139.0, "ωB97M-V in C-PCM": 145.6}, {"member": "Ge(GeH₃)₃–H", "ωB97M-V": 117.0, "PBE0-D3(BJ)": 86.9, "r²SCAN-D4": 58.6, "LC-ωPBE-D3(BJ)": 131.6, "ωB97M-V in C-PCM": 136.6}], "agreement": {"margin": 4.0, "all methods": {"on_each_member's_sign": {"agree": 4, "disagree": 0}, "on_each_pair's_order": {"agree": 3, "disagree": 0, "too_close_to_tell": 3}}, "PBE0-D3(BJ) against ωB97M-V": {"on_each_member's_sign": {"agree": 4, "disagree": 0}, "on_each_pair's_order": {"agree": 5, "disagree": 0, "too_close_to_tell": 1}, "mean_difference": -31.1, "mean_absolute_difference_as_percent_of_the_mean_size": 24.5, "mean_absolute_difference_in_changes_between_members_as_percent_of_their_mean_size": 9.6}, "r²SCAN-D4 against ωB97M-V": {"on_each_member's_sign": {"agree": 4, "disagree": 0}, "on_each_pair's_order": {"agree": 5, "disagree": 0, "too_close_to_tell": 1}, "mean_difference": -61.7, "mean_absolute_difference_as_percent_of_the_mean_size": 48.6, "mean_absolute_difference_in_changes_between_members_as_percent_of_their_mean_size": 36.5}, "LC-ωPBE-D3(BJ) against ωB97M-V": {"on_each_member's_sign": {"agree": 4, "disagree": 0}, "on_each_pair's_order": {"agree": 6, "disagree": 0}, "mean_difference": 16.6, "mean_absolute_difference_as_percent_of_the_mean_size": 13.1, "mean_absolute_difference_in_changes_between_members_as_percent_of_their_mean_size": 25.0}, "ωB97M-V in C-PCM against ωB97M-V": {"on_each_member's_sign": {"agree": 4, "disagree": 0}, "on_each_pair's_order": {"agree": 3, "disagree": 0, "too_close_to_tell": 3}, "mean_difference": 16.2, "mean_absolute_difference_as_percent_of_the_mean_size": 12.8, "mean_absolute_difference_in_changes_between_members_as_percent_of_their_mean_size": 62.7}}}]}